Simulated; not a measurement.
{"material": "Pnma LaInO₃(110) on P6₃/mmc InGaO₃(0001)", "family": "junctions of semiconductors and insulators", "design": {"substrate": "InGaO3", "film": "LaInO3", "fit": 1}, "method": "One abrupt interface between two stoichiometric slabs in vacuum, at 0 K, with the film strained to the substrate. Each crystal was relaxed beforehand in r²SCAN+rVV10 in VASP. The learned potential PET-MAD ranked its faces and endings, and with D3 chose the arrangement, and but for a ferromagnet set the film's thinning and inner displacements and each slab's far face, which DFT holds as they are. r²SCAN+rVV10 in our DFT code (PAW, 480 eV, dipole correction) relaxed up to 6 Å on each side of the interface, and the same atoms of each slab alone, for up to three pairs of endings. The values are those of the pair with the highest work of separation less what its two cuts cost in the potential. Band edges are those of the unstrained bulk crystals in HSE06, plus any spin–orbit shift from r²SCAN in VASP, lined up by the atoms' potentials in each slab's middle, and followed to the interface along any field there.", "check_against_measurements": {"summary": "The valence offsets were compared with published measurements on 103 pairs, whatever face was measured, and the conduction offsets on 40, many of them derived from measured gaps. They were 0.91 and 0.93 eV off (root mean square). Half of the valence offsets were within 0.38 eV, but 19 missed by over 1 eV, and the worst by 3.9 eV. Sorted afterwards, those with a face that is said to be made neutral by a partly filled plane, or with a warning of a field, did no better than predicting no change, and those with a gap of over 6 eV were about 1.2 eV off. The work and the dipole are unchecked. About a fifth of the library was added after this comparison: most of its magnets, ordered alloys and semimetals, every crystal of over 24 atoms, and those with Pr, Nd or a noble gas.", "properties": {"valence offset": {"bar": "missed, with a mean error in a change of 0.92 eV, against a bar of 0.35 and 1.76 for predicting no change", "least_change_taken_as_resolved": "0.95 eV"}, "conduction offset": {"bar": "missed, with a mean error in a change of 0.70 eV, against a bar of 0.35 and 1.42 for predicting no change", "least_change_taken_as_resolved": "0.95 eV"}}}, "warnings": ["InGaO₃'s bare levels, and so the dipole, are those of its partly filled plane, and may be far from a real surface's.", "Nothing tests whether the two crystals would react, or whether this interface could be grown. Other faces, endings or oxygen contents can give very different values."], "caution": "Some of these results are doubtful; see the notes after them.", "substrate": {"formula": "InGaO3", "space_group": "P6_3/mmc", "lattice_lengths_A": [3.322, 3.322, 12.027], "face": "(0001)", "cells_in_the_ending": 2, "outer_planes_before_relaxing": "GaO, O₂ at 2.0 Å", "hse06_gap_eV": 3.3, "spin_orbit_coupling_included": true, "bare_ionisation_energy_eV": 8.01, "bare_electron_affinity_eV": 4.71}, "film": {"formula": "LaInO3", "space_group": "Pnma", "lattice_lengths_A": [5.941, 8.227, 5.723], "face": "(110)", "cells_in_the_ending": 1, "outer_planes_before_relaxing": "O₂, LaO at 0.6 Å, In₂ at 1.4 Å, LaO at 2.2 Å", "hse06_gap_eV": 4.35, "spin_orbit_coupling_included": true, "bare_ionisation_energy_eV": 6.9, "bare_electron_affinity_eV": 2.55}, "fit": "1 cell of LaInO₃(110) on 6 of InGaO₃(0001), with [001] along [01-10], in 57.3 Å² and 170 atoms; the film is strained by +0.5% and −1.8% in the plane and +0.5% along its normal", "values": {"valence_offset_eV": 0.14, "conduction_offset_eV": 1.19, "work_of_separation_J_per_m2": 2.41, "shortest_distance_across_A": 1.79, "interface_dipole_eV": -0.96, "alignment": "between types I and II, as the two valence edges are nearly level"}, "standard_errors": {"work_of_separation_J_per_m2": 0.12, "valence_offset_eV": 0.82, "conduction_offset_eV": 0.82, "interface_dipole_eV": 0.33, "shortest_distance_across_A": 0.01}, "definitions": {"valence_offset_eV": "The film's valence edge less the substrate's.", "conduction_offset_eV": "The film's conduction edge less the substrate's.", "work_of_separation_J_per_m2": "The energy to part the interface into two relaxed slabs, with the film still strained.", "shortest_distance_across_A": "The shortest distance between an atom of the substrate and one of the film.", "interface_dipole_eV": "How far joining raises the film's levels against the substrate's, from where a common vacuum level puts them.", "standard_errors": "Rough allowances for tied endings, a field in a slab or charge in r²SCAN's bands. They aren't statistical, and leave out the method's own error."}, "search": ["the learned potential PET-MAD, with D3's dispersion, relaxed 32 placings of 2 pairs of endings, and has a work of separation of 2.41 J/m² for this one", "InGaO₃(0001) is made neutral by a partly filled outer plane, and ends, before relaxing and in 2 cells of its face, in GaO, O₂ at 2.0 Å", "LaInO₃ ends, before relaxing and in one cell of its face, in O₂, LaO at 0.6 Å, In₂ at 1.4 Å, LaO at 2.2 Å"], "other_endings": ["in the same DFT with LaInO₃ ending in La, O₂ at 0.4 Å, O at 0.8 Å, In₂ at 1.5 Å, which ranks 0.21 J/m² behind: valence offset +1.78 eV, conduction offset +2.83 eV, dipole −0.30 eV and work of separation 2.17 J/m²", "another pair of endings ties with the first, in this ranking or in the potential's alone, so its values could have come first"], "bonding": "shortest distance across 1.79 Å (O–Ga, the film's atom first); contacts within 1.17 times their covalent radii and 0.7 Å of both atoms' shortest: O–Ga 7.0 per nm² at 1.79–2.02 Å, In–O 5.2 per nm² at 2.12–2.16 Å, La–O 5.2 per nm² at 2.46–2.78 Å", "structure": {"cell_A": [[-4.982, -2.877, 0.0], [4.982, -8.63, 0.0], [0.0, 0.0, 51.84]], "symbols": "Ga O O O In In O O Ga O Ga O O O In In O O Ga O Ga O O O In In O O O Ga Ga O O O In In O O Ga O Ga O O O In In O O Ga O Ga O O O In In O O O Ga Ga O O O In In O O Ga O Ga O O O In In O O Ga O Ga O O O In In O O O Ga O O La O In In O La O O O O La O In In O La O O O O La O In In O La O O O O La O In In O La O O O O La O In In O La O O O O La O In In O La O O O O La O In In O La O O O O La O In In O La O O", "substrate_atoms": 90, "positions_from_the_learned_potential_A": [[0.37, -7.46, 7.41], [-0.4, -5.99, 6.71], [1.62, -4.82, 9.27], [0.04, -7.65, 9.19], [3.28, -5.78, 10.23], [0.03, -5.73, 10.39], [-0.01, -3.84, 11.39], [-1.65, -6.7, 11.32], [-0.0, -3.84, 13.31], [-1.66, -8.63, 13.31], [-1.66, -6.71, 13.31], [-0.0, -5.75, 13.31], [-0.0, -3.84, 15.27], [-1.66, -6.71, 15.27], [-1.66, -8.63, 16.32], [-0.0, -5.75, 16.32], [1.66, -4.79, 17.37], [-0.0, -7.67, 17.37], [1.66, -4.79, 19.32], [-1.66, -8.63, 19.32], [-0.0, -7.67, 19.32], [-0.0, -5.75, 19.32], [1.61, -4.82, 21.27], [0.07, -7.72, 21.3], [-1.63, -8.58, 22.29], [-0.07, -5.73, 22.29], [0.01, -3.81, 23.5], [-1.66, -6.71, 23.3], [2.47, -8.04, 25.83], [1.75, -6.55, 25.07], [-1.29, -4.58, 7.41], [-2.06, -3.11, 6.71], [-0.04, -1.94, 9.27], [-1.62, -4.77, 9.19], [1.62, -2.9, 10.23], [-1.63, -2.86, 10.39], [3.31, -9.59, 11.39], [-3.31, -3.83, 11.32], [-1.66, -0.96, 13.31], [1.66, -2.88, 13.31], [-3.32, -3.84, 13.31], [-1.66, -2.88, 13.31], [-1.66, -0.96, 15.27], [-3.32, -3.84, 15.27], [1.66, -2.88, 16.32], [-1.66, -2.88, 16.32], [-0.0, -1.92, 17.37], [-1.66, -4.79, 17.37], [-0.0, -1.92, 19.32], [1.66, -2.88, 19.32], [-1.66, -4.79, 19.32], [-1.66, -2.88, 19.32], [0.07, -1.92, 21.28], [-1.67, -4.75, 21.26], [1.68, -2.93, 22.32], [-1.62, -2.83, 22.24], [-1.7, -1.0, 23.3], [-3.24, -3.82, 23.33], [3.23, -5.61, 25.81], [-3.19, -3.67, 25.13], [-2.95, -1.71, 7.41], [1.26, -8.86, 6.71], [3.28, -7.69, 9.27], [1.7, -10.52, 9.19], [4.94, -8.65, 10.23], [1.69, -8.61, 10.39], [1.65, -6.72, 11.39], [0.01, -9.58, 11.32], [1.66, -6.71, 13.31], [0.0, 0.0, 13.31], [-0.0, -9.59, 13.31], [1.66, -8.63, 13.31], [1.66, -6.71, 15.27], [-0.0, -9.59, 15.27], [0.0, 0.0, 16.32], [1.66, -8.63, 16.32], [3.32, -7.67, 17.37], [1.66, -10.55, 17.37], [3.32, -7.67, 19.32], [0.0, 0.0, 19.32], [1.66, -10.55, 19.32], [1.66, -8.63, 19.32], [3.33, -7.61, 21.3], [1.57, -10.57, 21.3], [4.93, -8.64, 22.38], [1.69, -8.68, 22.32], [1.63, -6.69, 23.3], [-0.12, -9.67, 23.69], [0.07, -0.38, 25.52], [-0.62, -10.08, 25.51], [0.16, -4.89, 45.13], [-3.38, -4.81, 44.64], [-1.56, -6.2, 44.72], [-1.62, -8.7, 44.55], [0.14, -9.03, 43.66], [0.22, -3.33, 43.86], [2.05, -9.52, 43.33], [-3.3, -3.31, 42.84], [-0.09, -7.1, 42.83], [1.83, -4.0, 42.56], [-1.25, -4.45, 42.56], [-0.22, -1.82, 42.43], [2.06, -6.29, 42.54], [-0.6, -10.32, 42.14], [3.32, -9.21, 41.5], [-1.47, -6.28, 41.38], [-2.6, -2.35, 40.73], [-0.06, -3.32, 40.48], [1.91, -7.95, 40.54], [-1.79, -8.13, 40.28], [0.08, -5.66, 40.09], [-2.86, -5.35, 40.01], [0.14, -9.47, 39.95], [-0.29, -0.57, 39.72], [-3.19, -3.5, 39.02], [1.79, -6.37, 39.02], [-1.14, -3.55, 38.35], [-1.54, -6.19, 38.07], [1.45, -10.24, 38.03], [3.49, -7.03, 37.86], [0.43, -7.49, 37.77], [1.61, -4.77, 37.6], [3.64, -9.38, 37.56], [-3.85, -4.61, 37.27], [0.15, -3.54, 36.6], [0.15, -9.29, 36.6], [-0.83, -5.34, 35.93], [1.65, -6.32, 35.64], [-1.3, -2.31, 35.61], [-0.12, -11.09, 35.43], [1.81, -8.67, 35.35], [-1.15, -8.34, 35.17], [-3.14, -3.76, 35.14], [1.45, -3.53, 34.85], [-1.48, -6.45, 34.18], [3.5, -9.33, 34.18], [0.57, -6.5, 33.51], [0.17, -9.15, 33.22], [-1.82, -4.57, 33.19], [0.21, -1.36, 33.01], [-2.84, -1.82, 32.93], [3.31, -7.72, 32.75], [0.36, -3.71, 32.72], [-2.14, -7.57, 32.43], [1.86, -6.5, 31.76], [-3.12, -3.62, 31.76], [0.92, -8.32, 31.08], [3.38, -9.29, 30.82], [0.43, -5.28, 30.77], [-3.42, -5.4, 30.59], [-1.45, -3.01, 30.57], [-4.42, -2.68, 30.29], [-1.43, -6.69, 30.27], [3.2, -6.51, 30.08], [0.23, -9.42, 29.29], [0.21, -3.68, 29.34], [2.29, -9.44, 28.67], [-3.1, -3.57, 28.37], [-0.15, -7.53, 28.39], [1.93, -4.32, 28.2], [-1.18, -4.87, 28.24], [0.0, -2.05, 27.98], [2.02, -6.68, 28.06], [-0.5, -10.37, 27.52], [3.54, -9.46, 26.98], [-1.44, -6.63, 26.85], [-2.09, -2.69, 26.21], [0.12, -3.6, 25.91], [0.38, -5.92, 26.04], [-2.84, -5.32, 25.91]], "relaxed_positions_A": [[0.37, -7.46, 7.41], [-0.4, -5.99, 6.71], [1.62, -4.82, 9.27], [0.04, -7.65, 9.19], [3.28, -5.78, 10.23], [0.03, -5.73, 10.39], [-0.01, -3.84, 11.39], [-1.65, -6.7, 11.32], [0.0, -3.84, 13.31], [-1.66, -8.63, 13.31], [-1.66, -6.71, 13.31], [0.0, -5.75, 13.31], [0.0, -3.84, 15.27], [-1.66, -6.71, 15.27], [-1.66, -8.63, 16.32], [0.0, -5.75, 16.32], [1.66, -4.79, 17.37], [0.0, -7.67, 17.37], [1.66, -4.79, 19.32], [-1.66, -8.63, 19.32], [0.0, -7.67, 19.32], [0.0, -5.75, 19.32], [1.62, -4.82, 21.26], [0.06, -7.72, 21.29], [-1.63, -8.58, 22.3], [-0.06, -5.72, 22.3], [0.0, -3.81, 23.49], [-1.65, -6.71, 23.3], [2.47, -8.06, 25.82], [1.75, -6.56, 25.06], [-1.29, -4.58, 7.41], [-2.06, -3.11, 6.71], [-0.04, -1.94, 9.27], [-1.62, -4.77, 9.19], [1.62, -2.9, 10.23], [-1.63, -2.86, 10.39], [3.31, -9.59, 11.39], [-3.31, -3.83, 11.32], [-1.66, -0.96, 13.31], [1.66, -2.88, 13.31], [-3.32, -3.84, 13.31], [-1.66, -2.88, 13.31], [-1.66, -0.96, 15.27], [-3.32, -3.84, 15.27], [1.66, -2.88, 16.32], [-1.66, -2.88, 16.32], [0.0, -1.92, 17.37], [-1.66, -4.79, 17.37], [0.0, -1.92, 19.32], [1.66, -2.88, 19.32], [-1.66, -4.79, 19.32], [-1.66, -2.88, 19.32], [0.07, -1.92, 21.27], [-1.67, -4.75, 21.25], [1.68, -2.92, 22.33], [-1.62, -2.84, 22.25], [-1.7, -1.0, 23.29], [-3.24, -3.81, 23.33], [3.23, -5.61, 25.81], [-3.2, -3.69, 25.13], [-2.95, -1.71, 7.41], [1.26, -8.86, 6.71], [3.28, -7.69, 9.27], [1.7, -10.52, 9.19], [4.94, -8.65, 10.23], [1.69, -8.61, 10.39], [1.65, -6.72, 11.39], [0.01, -9.58, 11.32], [1.66, -6.71, 13.31], [0.0, 0.0, 13.31], [0.0, -9.59, 13.31], [1.66, -8.63, 13.31], [1.66, -6.71, 15.27], [0.0, -9.59, 15.27], [0.0, 0.0, 16.32], [1.66, -8.63, 16.32], [3.32, -7.67, 17.37], [1.66, -10.55, 17.37], [3.32, -7.67, 19.32], [0.0, 0.0, 19.32], [1.66, -10.55, 19.32], [1.66, -8.63, 19.32], [3.33, -7.62, 21.29], [1.57, -10.57, 21.28], [4.93, -8.64, 22.39], [1.68, -8.68, 22.33], [1.63, -6.69, 23.29], [-0.12, -9.66, 23.69], [0.06, -0.37, 25.5], [-0.61, -10.07, 25.53], [0.16, -4.89, 45.14], [-3.38, -4.81, 44.65], [-1.56, -6.2, 44.73], [-1.62, -8.7, 44.55], [0.14, -9.03, 43.67], [0.22, -3.34, 43.87], [2.05, -9.52, 43.34], [-3.3, -3.31, 42.85], [-0.09, -7.1, 42.84], [1.83, -4.0, 42.57], [-1.25, -4.45, 42.57], [-0.22, -1.82, 42.44], [2.06, -6.29, 42.55], [-0.6, -10.33, 42.15], [3.32, -9.21, 41.51], [-1.48, -6.28, 41.39], [-2.6, -2.35, 40.73], [-0.06, -3.32, 40.49], [1.91, -7.95, 40.55], [-1.79, -8.13, 40.29], [0.08, -5.67, 40.1], [-2.86, -5.35, 40.02], [0.14, -9.47, 39.96], [-0.29, -0.57, 39.73], [-3.19, -3.5, 39.03], [1.79, -6.38, 39.03], [-1.14, -3.55, 38.36], [-1.54, -6.2, 38.07], [1.45, -10.25, 38.04], [3.49, -7.03, 37.87], [0.43, -7.5, 37.78], [1.6, -4.77, 37.61], [3.63, -9.39, 37.57], [-3.85, -4.61, 37.28], [0.15, -3.54, 36.61], [0.15, -9.29, 36.61], [-0.83, -5.34, 35.94], [1.65, -6.32, 35.65], [-1.3, -2.31, 35.62], [-0.13, -11.09, 35.44], [1.81, -8.67, 35.36], [-1.15, -8.34, 35.18], [-3.14, -3.76, 35.15], [1.45, -3.53, 34.86], [-1.49, -6.46, 34.19], [3.5, -9.33, 34.19], [0.56, -6.51, 33.52], [0.17, -9.15, 33.23], [-1.82, -4.57, 33.2], [0.21, -1.36, 33.02], [-2.85, -1.82, 32.94], [3.31, -7.72, 32.76], [0.36, -3.71, 32.73], [-2.14, -7.57, 32.44], [1.86, -6.5, 31.77], [-3.12, -3.62, 31.77], [0.91, -8.31, 31.07], [3.38, -9.29, 30.83], [0.43, -5.28, 30.76], [-3.41, -5.4, 30.58], [-1.46, -3.02, 30.55], [-4.42, -2.68, 30.29], [-1.43, -6.7, 30.29], [3.2, -6.51, 30.08], [0.23, -9.42, 29.3], [0.21, -3.67, 29.35], [2.28, -9.44, 28.67], [-3.1, -3.58, 28.4], [-0.16, -7.53, 28.39], [1.92, -4.32, 28.19], [-1.16, -4.85, 28.2], [0.0, -2.04, 27.97], [2.01, -6.68, 28.07], [-0.5, -10.38, 27.52], [3.54, -9.47, 26.98], [-1.44, -6.63, 26.86], [-2.09, -2.7, 26.2], [0.12, -3.62, 25.94], [0.37, -5.94, 26.03], [-2.85, -5.34, 25.88]], "largest_force_eV_per_A": 0.028}, "notes_on_the_results": {"known_limit": "An outer plane is only partly filled on LaInO₃(110) (which keeps O₂ of a plane of LaO₃). Such a face's bare levels may be far from a real surface's, and so may the line-up where the crystals hardly bond. The comparison with measurements didn't count these among its partly filled polar planes. Where a line on other endings gives only their values, their warnings weren't printed. Such an ending may have a field, charge in its bands, next to no gap or rearranged atoms, as about half of those in a test of junctions did.", "warnings": ["The interface has rearranged, moving an atom of O in InGaO₃ by 3.2 Å. The work includes that, and another search could end elsewhere."]}, "run_times": ["structure search with the learned potential PET-MAD and D3 (170 atoms): 551 s on 16 vCPUs (AMD EPYC).", "r²SCAN+rVV10 potentials and edges of a bulk crystal in our DFT code, 2 runs (10 to 20 atoms): 6 to 13 s each on 16 vCPUs (AMD EPYC).", "HSE06 band edges of a bulk crystal in our DFT code (10 atoms): 8 s on 16 vCPUs (AMD EPYC).", "HSE06 band edges of a bulk crystal in our DFT code (20 atoms): 16 s on 60 vCPUs (AMD EPYC).", "r²SCAN+rVV10 relaxation of a slab in our DFT code, 5 runs (80 to 170 atoms): 56 to 779 s each on 16 vCPUs (AMD EPYC, Intel Xeon).", "r²SCAN+rVV10 single point of a slab in our DFT code, 5 runs (80 to 170 atoms): 32 to 155 s each on 16 vCPUs (AMD EPYC, Intel Xeon)."]}